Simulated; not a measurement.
{"series": "Adsorption of CoCp2 on hydroxylated HfO₂", "what_changes": "its form and face", "about": "These values are gathered from the members' own records, and the series may have further members that aren't given here. A pair of members is compared in the methods that have both. The methods disagree on it if two put it in opposite orders, each by more than any stated margin, and it's otherwise too close to tell if one is within that margin. Signs are counted likewise. A percentage is null where the mean size is within the margin. Agreement between methods doesn't show that they're right.", "quantities": [{"quantity": "adsorption energy, in eV", "methods_and_checks": ["Plane-wave PAW DFT, with one adsorbate in a periodic slab's cell. A learned potential proposed the poses, r²SCAN+rVV10 relaxed the best, and the other functionals took its lowest structure, which they relaxed again on metals and left as it was elsewhere, so another form may be lower in them. Each value is for the lowest structure found in which the adsorbate stays whole, counted from the clean slab and the free adsorbate, and is negative for binding. A member that reacted in every start, or in effect in its lowest structure, is missing. Reactions weren't searched for and no barrier was calculated, so a member with no remark on a lower product may be only metastable too. Members can also differ in their cell, as each one's coverage shows, and unlike surfaces in their slab's thickness and in how fully they're ended."], "members": [{"member": "hydroxylated monoclinic HfO₂(-111), with 2.3 terminal OH and 2.3 bridging OH per nm²", "note": "0.8 per nm²; C bonded to the surface's Hf at 2.69 Å; its class is unchecked against measurements", "r²SCAN+rVV10": -1.0, "rev-vdW-DF2": -0.8, "RPBE-D3": -0.82, "HSE06-D3": -1.02, "ωB97M-V": -0.96}, {"member": "hydroxylated monoclinic HfO₂(001), with 7.6 bridging OH per nm²", "note": "0.9 per nm²; H partly bonded to the surface's Hf at 2.60 Å; its class is unchecked against measurements", "r²SCAN+rVV10": -0.74, "rev-vdW-DF2": -0.57, "RPBE-D3": -0.65, "HSE06-D3": -0.83, "ωB97M-V": -0.79}, {"member": "amorphous HfO₂ with 6.7 OH per nm²", "note": "0.8 per nm²; no bond to the surface, reaching below the outermost atoms; its class is unchecked against measurements", "r²SCAN+rVV10": -1.03, "rev-vdW-DF2": -0.88, "RPBE-D3": -1.09, "HSE06-D3": -1.26, "ωB97M-V": -1.12}], "agreement": {"margin": 0.05, "all methods": {"on_each_member's_sign": {"agree": 3, "disagree": 0}, "on_each_pair's_order": {"agree": 2, "disagree": 0, "too_close_to_tell": 1}}, "rev-vdW-DF2 against r²SCAN+rVV10": {"on_each_member's_sign": {"agree": 3, "disagree": 0}, "on_each_pair's_order": {"agree": 2, "disagree": 0, "too_close_to_tell": 1}, "mean_difference": 0.173, "mean_absolute_difference_as_percent_of_the_mean_size": 18.8, "mean_absolute_difference_in_changes_between_members_as_percent_of_their_mean_size": 17.2}, "RPBE-D3 against r²SCAN+rVV10": {"on_each_member's_sign": {"agree": 3, "disagree": 0}, "on_each_pair's_order": {"agree": 2, "disagree": 0, "too_close_to_tell": 1}, "mean_difference": 0.07, "mean_absolute_difference_as_percent_of_the_mean_size": 11.9, "mean_absolute_difference_in_changes_between_members_as_percent_of_their_mean_size": 82.8}, "HSE06-D3 against r²SCAN+rVV10": {"on_each_member's_sign": {"agree": 3, "disagree": 0}, "on_each_pair's_order": {"agree": 2, "disagree": 0, "too_close_to_tell": 1}, "mean_difference": -0.113, "mean_absolute_difference_as_percent_of_the_mean_size": 12.3, "mean_absolute_difference_in_changes_between_members_as_percent_of_their_mean_size": 72.4}, "ωB97M-V against r²SCAN+rVV10": {"on_each_member's_sign": {"agree": 3, "disagree": 0}, "on_each_pair's_order": {"agree": 2, "disagree": 0, "too_close_to_tell": 1}, "mean_difference": -0.0333, "mean_absolute_difference_as_percent_of_the_mean_size": 6.5, "mean_absolute_difference_in_changes_between_members_as_percent_of_their_mean_size": 44.8}}}]}